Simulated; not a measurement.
{"formula": "Fr4CuSi2O7", "space_group": "P-1", "property": "orbital make-up of the electronic states", "method": {"name": "r²SCAN, with Löwdin's projections of the states", "program": "our DFT code", "known_error": "In our tests on 61 crystals, our DFT code and VASP agreed within 0.05 eV on a centre and 1 point on a share nine times in ten, but another choice of orbitals often changes a share by 10 to 60% of itself, and typically moves a centre by 0.1 eV, or by 0.3 for an early metal's d and 0.7 for a metal's p."}, "notes": ["Our DFT code projects the states on free atoms' orbitals, made orthogonal by Löwdin's method, and our own script averages over energy, so counts and shares are approximate.", "A shell's centre is the mean energy of the middle 80% of its filled states, over all its element's atoms, and its marks are the means around their 10% and 90% points. Its count includes its share of the bonds, so a formally empty shell has one too.", "What a shell has below the lowest energy that is counted, as in the 2s bands of N, O and F, is left out, so its count can be short.", "Energies are from the valence-band top, and states are counted down to −12 eV. A shell may have gaps between its marks, so its centre is a mean and needn't be a level. Weight in a distant band can pull a mark far out, and the centre too.", "The shares of the highest filled and the lowest empty state are means over any states that are degenerate with them. Those within 0.3 eV can differ, since a flatter band nearby can outweigh that state.", "The rest of the states lies in shells that aren't named, such as most elements' outer s, or in no orbital, as between the atoms. Most metals' empty p shells aren't projected on, so their neighbours' counts and shares take in part of that weight.", "The values leave out spin–orbit coupling.", "The remaining notes are on the crystal's structure and ground state.", "Nearly all the compounds of Fr from which the hull is built are copies of like elements' compounds, so a missing competing phase is likelier than usual.", "r²SCAN can choose the wrong magnetic order, or give one to a crystal that really has none."], "caution": "The crystal's structure or ground state is in some doubt; see the notes after the results.", "structure": {"cell": {"a": 6.621, "b": 7.708, "c": 7.524, "alpha": 105.98, "beta": 109.27, "gamma": 110.32}, "sites": [["Fr", "2i", 0.2818, 0.7659, 0.7289], ["Fr", "2i", 0.3927, 0.6209, 0.226], ["Cu", "1a", 0, 0, 0], ["Si", "2i", 0.0094, 0.1323, 0.7213], ["O", "1b", 0, 0, 0.5], ["O", "2i", 0.0395, 0.3506, 0.7326], ["O", "2i", 0.2247, 0.0075, 0.2558], ["O", "2i", 0.2336, 0.1508, 0.9205]], "relaxed_in": "r²SCAN", "starting_structure": "a guess, made by putting other elements into another crystal's structure, with its cell estimated from like compounds, by learned potentials and a fit to DFT's volumes"}, "values": {"filled_shells": {"Cu 3d": {"electrons_per_atom": 9.3, "centre_eV": -2.47, "lower_mark_eV": -4.7, "upper_mark_eV": -1.1}, "Si 3p": {"electrons_per_atom": 0.9, "centre_eV": -4.75, "lower_mark_eV": -8.0, "upper_mark_eV": -2.1}, "O 2p": {"electrons_per_atom": 5.2, "centre_eV": -3.02, "lower_mark_eV": -6.1, "upper_mark_eV": -1.2}}, "shares_within_0.3_eV_of_the_valence_band_top_percent": {"O 2p": 65, "Cu 3d": 30, "Si 3p": 1, "the rest": 4}, "shares_within_0.3_eV_of_the_conduction_band_bottom_percent": {"Cu 3d": 54, "O 2p": 39, "Si 3p": 1, "the rest": 6}, "shares_of_the_highest_filled_state_percent": {"O 2p": 65, "Cu 3d": 30, "Si 3p": 1, "the rest": 4}, "shares_of_the_lowest_empty_state_percent": {"Cu 3d": 54, "O 2p": 38, "Si 3p": 2, "the rest": 6}}, "ground_state": {"method": "r²SCAN", "program": "our DFT code", "energy_above_hull_meV_per_atom": 0, "magnetic_order": "antiferromagnetic"}, "notes_on_the_results": {"notes": ["The remaining notes are on the crystal's structure and ground state.", "Without a U, the gap in r²SCAN of a compound with moments on an open d shell can be several times too narrow."]}, "run_times": {"this_property": ["Our DFT code, r²SCAN single point with density of states (28 atoms, 48 k-points, 360-point k-mesh for the density of states, spin-polarised): 4.3 min on 16 vCPUs (Intel Xeon)."]}}